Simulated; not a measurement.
{"property": "how strain changes a point defect's energies", "host": "α-quartz", "formula": "SiO2", "defect": "Y on a site of Si", "symbol": "Y_Si", "method": "Plane-wave PAW DFT, in a supercell of 144 sites with one k-point away from Γ, Gaussian smearing of 0.01 eV and no symmetry, at 0 K and without vibrations, dispersion or spin–orbit coupling. Each charge starts from its own lowest site, structure and spin, which a search of many sites, rebonded shapes and random moves had found in r²SCAN and HSE06, without strain. HSE06 relaxed the atoms to 0.005 eV/Å without strain, and to 0.01 at each strain of the series. DD-r²SCAN, r²SCAN and HSEsol each moved the atoms again, without strain. Each method has its own lattice and elastic constants, and its cutoff's middle is 510 eV in HSE06, 570 eV in DD-r²SCAN, 570 eV in r²SCAN and 570 eV in HSEsol. DD-r²SCAN is a dielectric-dependent global hybrid on r²SCAN, whose 41.7% of exact exchange is the inverse of r²SCAN's optical permittivity. G₀W₀ gives only the slope of the host's gap, on r²SCAN's orbitals and lattice and among 4×4×2 k-points, and warned that its gap or screening isn't converged. Each relaxed cell was searched for lower electronic states, with an open shell's net spin held. A strained one starts from the unstrained structure and magnetic order, so another form may come lower under strain. Dipoles come from the stress less the perfect supercell's, averaged over the defect's own symmetry. Charged formation energies have Kumagai and Oba's correction, with r²SCAN's static permittivity and its slope in the strain. Their dipoles take the band edge's own slope, in place of the program's estimated offset.", "known_error": "Against measurements, and as a share of their mean size, HSE06 missed the volumes of 12 dopants in Si, Ge, GaAs and diamond by 20% on average, the pressure shifts of 16 levels in Si, Ge, GaAs and InP by 19%, and the traceless dipoles of 6 defects in Si and diamond by 26%, with every clear sign right. Most of those levels' shifts are largely the band's own. No other host was checked, and so no oxide or nitride.", "definitions": "Strain and stress are positive in tension. The conventional cell's a lies along x and its b in the plane of x and y, and tensors are listed as xx, yy, zz, yz, xz and xy. The elastic dipole is minus the formation energy's slope in the strain, with the atoms' chemical potentials fixed. The relaxation volume is that energy's slope in the pressure, where 1 Å³ is 6.24 meV/GPa. It's the crystal's change of volume at a fixed number of sites. An atom's listed neighbours are only its nearest, and may leave out bonds that are over about a tenth longer. A charged defect's values depend on where its electrons go, and have the Fermi level tied to the valence band's top unless they name the conduction band. Where a strain splits either edge, dipoles and slopes take its mean, while the series takes the highest valence state and the lowest conduction one. Under biaxial strain the crystal is a film on the named plane with a free face, and under uniaxial stress a bar along the named direction with free sides, both by linear elasticity. Slopes are for the printed orientation under each equivalent plane or direction. The series takes at each sign the one that lowers the energy most, as if the defect could turn. Each charge is oriented and turned by itself, so the difference of two charges' printed slopes needn't be a level's. The values hold only for the printed form and its copies under the host's symmetry. Any form on an unlike site or along an unlike bond wasn't strained, though it can lie close in energy and have slopes of the other sign.", "notes": ["In this host relaxation volumes, and the slopes that follow from them, can depend on the supercell's size. In r²SCAN a larger supercell changed 5 of 14 tested states' relaxation volumes in this host by 12 to 26%.", "A charged state's volume from the pressure series' energies is rough in this host. A level that involves a strongly relaxed state can depend on the cell. ", "By the search it can also take the charge +1, at which it wasn't strained.", "All the methods share a supercell and k-point that needn't have the host's symmetry. Where an unpaired electron has nearly equal orbitals to choose from, that can pick one or turn the dipole.", "r²SCAN has no value for the charge 0, since an atom moved 0.90 Å from HSE06's structure."], "host_crystal": {"space_group": "P3_221", "a_b_c_Å": {"HSE06": [4.982, 4.982, 5.467], "DD-r²SCAN": [4.904, 4.904, 5.392], "r²SCAN": [4.919, 4.919, 5.416], "HSEsol": [4.932, 4.932, 5.418]}, "volume_per_atom_Å3": {"HSE06": 13.06, "DD-r²SCAN": 12.48, "r²SCAN": 12.61, "HSEsol": 12.68}, "bulk_modulus_GPa": {"HSE06": 32, "DD-r²SCAN": 36, "r²SCAN": 38, "HSEsol": 31}, "elastic_constants_in_HSE06_GPa": {"C11": 87, "C12": -3, "C13": 7, "C14": 20, "C24": -20, "C33": 94, "C44": 55, "C56": 20, "C66": 45}, "band_gap_eV": {"HSE06": 7.7, "DD-r²SCAN": 10.63, "r²SCAN": 6.61, "HSEsol": 7.73}, "gap_under_pressure_meV_per_GPa": {"HSE06": 105.0, "DD-r²SCAN": 129.0, "r²SCAN": 93.1, "HSEsol": 104.0, "G₀W₀": 77.2}, "dipole_to_add_per_unit_charge_for_the_conduction_band_in_HSE06_eV": [3.5, 3.5, 3.0, 0.0, 0.0, 0.0]}, "states": [{"charge": 0, "net_spin_μB": 1, "structure_in_HSE06": {"point_group_within_0.04_Å": "1", "in_words": "One Y lies between the sites, with 3 O at 2.02 to 2.07 Å and 2 O at 2.60 to 2.65 Å. One O lies between the sites, with 1 Si at 1.57 Å and 1 Y at 2.05 Å. A site of Si, which in the perfect crystal has 4 neighbours at a mean 1.61 Å, is empty, with 1 O at 1.54 Å, 1 O at 1.81 Å and 1 O at 2.21 Å from its middle. A site of O, which in the perfect crystal has 2 neighbours at a mean 1.61 Å, is empty, with 1 Si at 2.00 Å from its middle. The host's other largest moves are O by 0.65 Å, O by 0.62 Å, O by 0.62 Å and Si by 0.44 Å. The largest moments, in μB, are 0.86 on O.", "nearest_atoms_Å": ["O -0.40 1.17 0.08", "Y -0.21 -0.87 0.10", "O 1.60 -0.01 -1.64", "Si -0.39 2.05 1.38", "O 1.61 -1.40 0.91", "O -0.70 -1.90 -1.58", "O -1.21 -2.46 1.89", "O -1.00 3.48 0.92", "O -1.32 -2.89 -3.86"]}, "Bader_charges_and_volumes_in_HSE06": "Y +2.29 e and 14.1 Å³; O -1.57 e and 17.6 Å³; the perfect host's O -1.68 e and 18.2 Å³; the perfect host's Si +3.35 e and 2.7 Å³", "elastic_dipole_eV": {"HSE06": [-0.8, 10.8, 2.2, 5.0, 3.0, -0.9], "DD-r²SCAN": [0.3, 11.4, 2.2, 3.9, 3.1, 0.7], "HSEsol": [-0.4, 10.3, 1.7, 5.1, 3.4, -0.9]}, "relaxation_volume_Å3": {"HSE06": 21.2, "DD-r²SCAN": 21.5, "HSEsol": 20.8}, "slopes_of_the_formation_energy": {"meV_per_%_of_biaxial_strain": {"(0 0 1)": {"HSE06": -98, "DD-r²SCAN": -114, "HSEsol": -97}}, "meV_per_%_of_strain_under_uniaxial_stress": {"[1 0 0]": {"HSE06": 33, "DD-r²SCAN": 31, "HSEsol": 37}, "[1 1 0]": {"HSE06": -68, "DD-r²SCAN": -84, "HSEsol": -62}, "[0 1 0]": {"HSE06": -104, "DD-r²SCAN": -93, "HSEsol": -104}}}}, {"charge": -1, "net_spin_μB": 0, "structure_in_HSE06": {"point_group_within_0.1_Å": "1", "in_words": "One Y has 4 O at 2.07 to 2.08 Å, and lies 0.26 Å from a site of Si, which in the perfect crystal has 4 neighbours at a mean 1.61 Å. The host's other largest moves are O by 0.68 Å, O by 0.64 Å, O by 0.49 Å and O by 0.45 Å.", "nearest_atoms_Å": ["Y 0.00 0.00 0.00", "O -1.18 1.49 0.81", "O -1.27 -1.47 -0.73", "O 1.26 0.69 -1.51", "O 1.26 -0.72 1.49", "O -1.85 -2.17 -3.19", "O -1.81 2.17 3.26"]}, "Bader_charges_and_volumes_in_HSE06": "Y +2.27 e and 14.4 Å³", "elastic_dipole_eV": {"HSE06": [-0.4, 14.1, 5.5, 0.2, 0.3, 0.1], "DD-r²SCAN": [0.0, 15.1, 6.3, 0.1, 0.4, 0.1], "r²SCAN": [0.5, 14.5, 6.6, 0.2, 0.0, 0.0], "HSEsol": [-0.3, 13.6, 5.3, 0.0, 0.4, 0.1]}, "relaxation_volume_Å3": {"HSE06": 32.4, "DD-r²SCAN": 32.0, "r²SCAN": 30.5, "HSEsol": 32.5}, "relaxation_volume_with_the_Fermi_level_at_the_conduction_band_Å3": {"HSE06": 15.6, "DD-r²SCAN": 11.3, "r²SCAN": 15.6, "HSEsol": 15.8}, "slopes_of_the_formation_energy": {"meV_per_%_of_biaxial_strain": {"(0 0 1)": {"HSE06": -128, "DD-r²SCAN": -141, "r²SCAN": -135, "HSEsol": -127}}, "meV_per_%_of_strain_under_uniaxial_stress": {"[1 0 0]": {"HSE06": 15, "DD-r²SCAN": 27, "r²SCAN": 26, "HSEsol": 21}, "[1 1 0], [0 1 0]": {"HSE06": -100, "DD-r²SCAN": -104, "r²SCAN": -98, "HSEsol": -95}}}}], "levels": [{"transition": "(0/-1)", "above_the_valence_band_eV": {"HSE06": 1.49, "DD-r²SCAN": 3.46, "HSEsol": 1.48}, "growth_of_its_distance_from_the_valence_band_meV_per_GPa": {"HSE06": 70, "DD-r²SCAN": 66, "HSEsol": 73}, "growth_of_its_distance_from_the_conduction_band_meV_per_GPa": {"HSE06": 35, "DD-r²SCAN": 63, "HSEsol": 31}}], "agreement_of_the_methods": "Each of the defect's volumes and slopes has 3 to 4 methods. Of the 12 that aren't close to zero, they agree on every sign, and their range is a median 13% of the largest size. They agree on the order of the charges' volumes.", "series_in_HSE06": {"hydrostatic_pressure": {"volume_change_%": [-1.5, 0.0, 1.5], "pressure_GPa": [0.52, 0.0, -0.45], "band_gap_eV": [7.754, 7.702, 7.649], "charge_0": {"change_in_formation_energy_meV": [65, 0, -60], "mean_distance_from_Y_to_its_3_nearest_O_Å": [2.047, 2.047, 2.048]}, "charge_-1": {"change_in_formation_energy_meV": [99, 0, -97], "mean_distance_from_Y_to_its_4_nearest_O_Å": [2.075, 2.076, 2.077]}, "(0/-1)_above_the_valence_band_eV": [1.524, 1.49, 1.453]}, "biaxial_strain_on_(0 0 1)": {"strain_%": [-2.0, -1.0, 0.0, 1.0, 2.0], "stress_GPa": [-1.82, -0.88, 0.0, 0.78, 1.53], "volume_change_per_unit_strain": 1.85, "band_gap_eV": [7.834, 7.768, 7.702, 7.633, 7.55], "rise_of_the_valence_top_beyond_its_mean_slope_meV": [-1, -1, 0, 4, 21], "charge_0": {"change_in_formation_energy_meV": [203, 99, 0, -93, -174], "mean_distance_from_Y_to_its_3_nearest_O_Å": [2.045, 2.046, 2.047, 2.048, 2.05]}, "charge_-1": {"change_in_formation_energy_meV": [260, 129, 0, -129, -266], "mean_distance_from_Y_to_its_4_nearest_O_Å": [2.074, 2.075, 2.076, 2.077, 2.079]}, "(0/-1)_above_the_valence_band_eV": [1.547, 1.52, 1.49, 1.454, 1.398]}, "uniaxial_stress_along_[1 0 0]_unless_another_is_named": {"strain_%": [-1.0, 0.0, 1.0], "stress_GPa": [-0.8, 0.0, 0.8], "volume_change_per_unit_strain": 0.89, "band_gap_eV": [7.733, 7.702, 7.657], "rise_of_the_valence_top_beyond_its_mean_slope_meV": [0, 0, 13], "charge_0": {"direction": ["[1 0 0]", null, "[0 1 0]"], "change_in_formation_energy_meV": [-34, 0, -112], "mean_distance_from_Y_to_its_3_nearest_O_Å": [2.047, 2.047, 2.046]}, "charge_-1": {"direction": ["[1 0 0]", null, "[1 1 0]"], "change_in_formation_energy_meV": [-15, 0, -116], "mean_distance_from_Y_to_its_4_nearest_O_Å": [2.077, 2.076, 2.077]}, "(0/-1)_above_the_valence_band_eV": [1.51, 1.49, 1.486]}}, "run_times": ["HSE06 relaxation and search for lower states of the perfect supercell, in the DFT code (144 atoms): 24 s on one H200.", "HSE06 relaxation and search for lower states, in the DFT code, 2 runs (144 atoms): 26 to 29 s each on one H200.", "HSE06 relaxations and searches for lower states under strain of the perfect supercell, in the DFT code, 2 runs (144 atoms): 36 to 37 s each on one H100.", "HSE06 relaxations and searches for lower states under strain of the perfect supercell, in the DFT code, 3 runs (144 atoms): 38 to 68 s each on one H200.", "HSE06 relaxations and searches for lower states under strain, in the DFT code, 2 runs (144 atoms): 131 to 215 s each on one H200.", "DD-r²SCAN relaxation and search for lower states of the perfect supercell, in the DFT code (144 atoms): 47 s on one H200.", "DD-r²SCAN relaxation and search for lower states, in the DFT code, 2 runs (144 atoms): 34 to 57 s each on one H200.", "r²SCAN relaxation and search for lower states of the perfect supercell, in the DFT code (144 atoms): 97 s on 8 vCPUs (AMD EPYC).", "r²SCAN relaxation and search for lower states, in the DFT code, 2 runs (144 atoms): 203 to 599 s each on 8 vCPUs (AMD EPYC, Intel Xeon).", "HSEsol relaxation and search for lower states of the perfect supercell, in the DFT code (144 atoms): 46 s on one H200.", "HSEsol relaxation and search for lower states, in the DFT code, 2 runs (144 atoms): 35 to 44 s each on one H200."]}